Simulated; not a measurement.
{"step": "AlHBr2* → AlHBr* + Br*", "face": "Mo(110)", "method": "r²SCAN+rVV10 single points in two plane-wave PAW programs, our DFT code and VASP 6.6.1 (at 600 eV, mostly on its GW or hard potentials, with real-space projectors and from a rough start in RPBE), on a saddle and the minima on its two sides, as rev-vdW-DF2 made them from a learned potential's path. They share the slab of 64 atoms, the k-mesh and the smearing. Both values are without spin, so that they can be compared. rev-vdW-DF2 found no moment at the saddle, though r²SCAN may have a lower, magnetic state. The minima needn't be the lowest states of the reactants and products, and a star marks what is adsorbed. This tests the programs, and says nothing of the functional's own error.", "bonded": {"before": "Al to 3 Mo; Br to 1 Mo (×2); H to 1 Mo", "top": "Al to 3 Mo; Br to 1 Mo (×2); H to 1 Mo", "after": "Al to 3 Mo; Br to 3 Mo; H to 1 Mo"}, "top_above_the_minimum_before_it_eV": {"our DFT code": 0.009, "VASP": 0.009, "difference": "0.000 eV, of values near zero"}, "top_above_the_minimum_after_it_eV": {"our DFT code": 0.594, "VASP": 0.596, "difference": "0.002 eV, 0.3% of their mean size"}, "run_times": ["r²SCAN+rVV10 single point on a slab in our DFT code, with a search for lower electronic states, 3 runs (68 atoms): 165 to 407 s each on 16 vCPUs (AMD EPYC, Intel Xeon)."]}